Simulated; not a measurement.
{"property": "local vibrational modes of a defect", "host": "bixbyite Y₂O₃", "formula": "Y2O3", "defect": "N on a site of O paired with a vacancy of Y", "symbol": "N_O–v_Y", "charge": "-3", "space_group_of_the_host": "Ia-3", "series": ["Local modes of N on a site of O paired with another defect, in bixbyite Y₂O₃", "Local modes of N_O–v_Y in bixbyite Y₂O₃, by charge", "Local modes of N_O–v_Y(-3) across hosts"], "method": "Every value is calculated by DFT, and not measured, in the plane-wave PAW program VASP 6.6.1, and is in the meta-GGA r²SCAN unless it's under another method's name. The cell has 80 sites, on the lattice of r²SCAN in our DFT code, with one mean-value k-point, a cutoff of 500 eV and the PAW files N_GW_new, O_GW_new and Y_sv. Its charge has a uniform background, and its forces no correction for that. Each run began with a rough one in PBEsol, from neutral atoms, whose mismatch in charge can set off a BRMIX warning there. The form and spin that it starts from were the lowest at this charge in HSE06, in a search of many sites, shapes and spins in our DFT code, on an earlier build, in which this charge is stable for some Fermi levels. That leaves out states whose carrier spreads into the host's bands. Such a search misses a lower form in about 4% of cases. r²SCAN relaxed that start, and moved the light atom (N#1) by ±0.02 Å along three axes. The other force constants began as the perfect supercell's in r²SCAN, with guessed springs for new bonds. Those that a local mode needs were then calculated, by further moves along it, until at least 95% of it lay along calculated moves. That analysis is by our own code. To compare methods, the screened hybrid HSE06 and the GGAs PBEsol and RPBE were each set to relax the defect in that cell, and to move it there along the highest of those modes, up to three (only the highest of a degenerate set), allowing for a small change in their shape. All keep that one lattice. Each method's own would change its values. There is no dispersion term, spin–orbit coupling, temperature or zero-point expansion of the lattice.", "lab_check": "For modes of heavier atoms, r²SCAN passed a check against 45 measured lines in semiconductors, with none in an oxide. It found no mode for one. Its harmonic values of the rest were 2.0% off on average and 9% at worst, and its changes between defects in one host were 8% off, with the right sign in 269 of the 270 that were over 3%. HSE06 was about 2% off, and PBEsol and RPBE 3 to 4% too low. Over both H and heavier atoms, 45 isotope shifts were 4.6% off. Most of the measured lines were read in abstracts, reviews and tables, and no mode in a gap of the host's bands was among them.", "known_error": "In 95 defects in oxides, nitrides and other crystals with wide gaps, a cell of about twice this size changed local modes by 0.5% on average and 2.6% at most, but for one that relaxed otherwise. A 2×2×2 k-mesh changed those of about 120 defects by 0.2% on average and 3% at most. Harder PAW files at 950 eV changed 115 defects' modes by 0.5% on average and 7% at most. Moving every atom changed three defects' by at most 0.2%. A mode near a band's edge can count as local in one cell and not in another, and one can be missed if it's weakly localised, above all in a gap, or if it lies mostly on a displaced neighbour. Under 1,000 cm⁻¹ HSE06's values, which come from its forces, are now and then rough. ", "definitions": "A local mode here lies outside the perfect crystal's phonon bands (over 1% above their top, or in a gap and 2.5% clear of them), and has at least 30% of its kinetic energy on the light atoms and their neighbours. The defect's other atoms may have modes of their own, which are given apart, and only where they were calculated and lie over 2% above the bands. The point group is that of the atoms within about 3 Å of the defect, to 0.05 Å. Modes that it makes degenerate are given as one, at their mean, since the cell's shape and its k-points can split them, and can lower the point group too. Wavenumbers are harmonic unless they're called anharmonic, and are for each element's commonest isotope. Whether a mode shows in infrared absorption or Raman scattering isn't calculated. A light atom's force constants and own wavenumbers are with every other atom held, along its three principal axes, and aren't lines of a spectrum. Its quartiles are those of the wavenumbers among which its kinetic energy along that axis is shared once all atoms move. Inside the host's bands these are rough, since they rest mostly on the perfect crystal's force constants, and are no sharp lines. A small v is a vacancy.", "structure_in_r²SCAN": {"shape": "One N lies on a 4-fold site of O, with 3 Y at 2.22 to 2.32 Å and 1 O at 2.86 Å. A 6-fold site of Y is empty, 2.50 Å from the N.", "point_group": "C1", "atoms_Å": {"N#1": "0.000 0.000 0.000", "Y#2": "-1.191 -0.997 -1.589", "Y#3": "1.486 -0.646 1.532", "Y#4": "1.107 1.681 -1.147", "O#5": "0.326 -2.312 2.494"}, "largest_force_left_eV/Å": 0.008}, "electrons_in_r²SCAN": {"net_spin_μB": 1, "moments_in_the_atoms'_spheres_μB": {"N#1": 0.59}, "least_gap_within_one_spin_at_the_k_point_eV": 1.63, "energies_of_other_net_spins_above_it_unrelaxed_eV": {"3 μB": 4.26}}, "top_of_the_host's_phonon_bands_in_r²SCAN": "619 cm⁻¹, from the force constants of a perfect cell of 160 sites. Those lack the long-range field of the longest longitudinal optical waves, which may lie higher, or in a gap. Without that field a gap among the optical bands can also close, and a mode in it then isn't listed.", "local_modes": [{"r²SCAN_wavenumber_cm⁻¹": 627, "degeneracy": 1, "lies": "1% above the host's phonon bands, but so near them that the longest longitudinal optical waves, which the cell lacks, may reach it", "shares_of_its_kinetic_energy": {"N#1": 0.48, "O#5": 0.07, "Y#2": 0.02}, "moves_for_a_longest_of_1": {"N#1": "0.62 0.12 0.78", "Y#2": "-0.05 -0.03 -0.06", "Y#3": "-0.04 0.01 -0.04", "O#5": "0.14 0.33 -0.07"}, "changes_of_bonds_with_those_moves": {"N#1–Y#2": 1.02, "N#1–Y#3": -0.97}, "direction_of_N#1's_move": "9° from a ⟨110⟩ direction", "isotopes_in_r²SCAN": [{"change": "¹⁵N in place of ¹⁴N at N#1", "no_value": "It then mixes with other modes, or no longer counts as local."}], "by_method_cm⁻¹": {"r²SCAN": 627, "HSE06": 629, "PBEsol": 607, "RPBE": 617}, "methods'_range_as_%_of_their_mean": 3.5}], "modes_above_the_bands_on_the_defect's_other_atoms": [{"r²SCAN_wavenumber_cm⁻¹": 651, "atom_with_the_largest_share": "O (23%), 3.3 Å from the nearest light atom, with Y at 2.12 Å, Y at 2.13 Å and Y at 2.24 Å"}, {"r²SCAN_wavenumber_cm⁻¹": 648, "atom_with_the_largest_share": "O (16%), 3.2 Å from the nearest light atom, with Y at 2.13 Å, Y at 2.14 Å and Y at 2.24 Å"}], "light_atoms_in_r²SCAN": [{"atom": "N#1", "neighbours_Å": {"Y#2": 2.222, "Y#3": 2.23, "Y#4": 2.317}, "principal_axes": [{"axis": "-0.61 -0.11 -0.79", "force_constant_eV/Å²": 16.2, "own_wavenumber_cm⁻¹": 561, "quartiles_cm⁻¹": [490, 600, 630]}, {"axis": "-0.46 -0.76 0.47", "force_constant_eV/Å²": 9.15, "own_wavenumber_cm⁻¹": 422, "quartiles_cm⁻¹": [360, 420, 450]}, {"axis": "-0.64 0.65 0.41", "force_constant_eV/Å²": 4.03, "own_wavenumber_cm⁻¹": 280, "quartiles_cm⁻¹": [190, 270, 330]}]}], "bonds_by_method_Å": {"mean from N#1 to Y#2 and Y#3": {"r²SCAN": 2.226, "HSE06": 2.225, "PBEsol": 2.221, "RPBE": 2.221}}, "host_crystal": {"primitive_cell_Å": ["5.3045 5.3045 5.3045", "5.3045 -5.3045 -5.3045", "-5.3045 5.3045 -5.3045"], "supercell_matrices": {"80 sites": [[1, 0, 1], [0, 1, 1], [-1, -1, 0]]}}, "run_times": ["r²SCAN relaxation, force constants and local modes, in VASP, in the small cell (79 atoms): 9,199 s on 16 vCPUs (AMD EPYC).", "HSE06 relaxation and displacements, in VASP, in the small cell (79 atoms): 3,685 s on 32 vCPUs (AMD EPYC).", "PBEsol relaxation and displacements, in VASP, in the small cell (79 atoms): 1,087 s on 16 vCPUs (AMD EPYC).", "RPBE relaxation and displacements, in VASP, in the small cell (79 atoms): 1,441 s on 16 vCPUs (Intel Xeon).", "r²SCAN single point at another spin, in VASP, in the small cell (79 atoms): 205 s on 16 vCPUs (Intel Xeon)."]}